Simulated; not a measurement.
{"film": "amorphous In–Ga–Zn oxide (In:Ga:Zn = 2:1:2)", "defect": "a doubly ionised oxygen vacancy", "series": "Oxygen vacancies in whole cells of amorphous In–Ga–Zn oxides, from film to film", "method": "Plane-wave PAW DFT in our DFT code, at the one k-point (¼, ¼, ¼) and at the film's own fixed lattice. r²SCAN found the structures, with the middle of a smooth cutoff at 330 eV in the searches and then at 540 eV. HSE06, DD-PBE0 and HISS are single points at those structures, at 510 eV. DD-PBE0 has 1/ε∞ = 0.265 of exact exchange, by the film's calculated ε∞, and HISS is a double range-separated hybrid. An even number of electrons was relaxed without spin, and then tested for a lower magnetic state in r²SCAN, but not in the hybrids. \"HSE06, relaxed\" has each structure converged again in HSE06. The search alone was at the k-point (½, ½, ½). A site is named by the metals about its O in the perfect film. A vacancy's site is the O's place that is left over when all O are matched to those by the least movement. The vacancy was relaxed at every O, and again with each near O halfway into it. Further starts came from a learned potential, which relaxed nine hard shakes at every O, and annealed the 16 lowest sites for 16 ps at up to 900 K. The neutral vacancy was relaxed at every O and about the lowest ionised forms, with metals drawn together, but had no anneal of its own, which may raise the level. A neutral form counts only if it keeps its electrons, though one that gives them to the conduction band may lie lower. A minimum or a hop wasn't kept if its atoms that move over 0.5 Å (16 or more, for a neutral form) form a chain across the cell, and so join their own images. A glass can relax for good when it's disturbed. So at low or limiting minima the defect was undone and the film relaxed, and any gain of over 0.05 eV was added back there, and at each minimum that is nearer to that film than to the first. That test can miss a gain, so a low site may still owe some of its depth to one. It can also find a gain that a form hadn't taken, which puts that form too high. A vacancy's O was put back in its own place and in other holes, 24 of them for the lowest sites. Hops between those minima were then tried in rounds, the likeliest to carry the flow first, by nudged elastic bands, and each saddle was converged and relaxed down both sides. It gets the lesser of their gains, and lies no lower than either. A converged elastic band also joins its own ends, at its top, and a low one that failed to was run longer, with twice the images. A band can step over a narrow saddle or a gain, or pass through a minimum or a hop that spans the cell, and so may join its ends too low. A minimum's chain across the cell was counted from the first film. But once the search had ended, up to two refused minima of charge +2 were tested further, if they lay over 0.05 eV under the lowest and had no chain as counted from a film that had relaxed for good. Each was kept if it stayed that low after more tests for a gain, and also after allowing for its change against plain vacancies in a cell four times as large. A gain that those tests found was also added back at any kept minimum that is nearer to its film than to every earlier one. The long-range barrier is the top of the lowest way that was found from a site to its own periodic image, over the cell's lowest site, without the zero-point energy. The diffusivity D is that of one defect in equilibrium on the whole periodic network, as the mean of three axes. The search aims at the lowest way in any direction, so D is often that of one channel, which repeats from cell to cell. Rates are from harmonic transition-state theory with quantum modes and no thermal expansion, times Skodje and Truhlar's tunnelling factor for a parabolic barrier. A prefactor is one saddle's rate divided by exp(−barrier/kT), so it includes the zero-point energy, which the barrier leaves out. Every method's rate has r²SCAN's prefactor, in which any other mode within 15 cm⁻¹ of zero counts as 15. The modes are the whole cell's, at the search's settings. A site's share of the time includes its vibrations' free energy, and a rate from the lowest site counts only for that site's share. Only the sites and saddles that matter most were converged at 540 eV, and have their own hybrids and modes. The rest keep the search's energies, moved as those moved on average, though a hybrid can reorder them by a few tenths of an eV. A linear fit of ours, of the hybrids' energies to interatomic distances, then picked any further minima of charge +2 that a hybrid might put under the lowest, and up to three of those were converged too. One was passed over if it lay in another relaxed film, or if its own or a neighbour's undoing showed a gain in r²SCAN, or by that fit one of over half its depth in a hybrid. No value is the fit's. It also picked saddles to converge, where their assumed heights made a hybrid's way across seem too low or too high. A step's free energy is never taken as lower than that of either end. Where unconverged minima more than halved D in that way, the weightiest were converged too. A missed hop would make D too low, and a missed deeper site too high. A real film also has rarer and deeper sites than one cell, and other defects that trap, so fewer defects should move more slowly there. A formation energy has the Fermi level at the same method's conduction edge, with the atoms at rest, counts O from ½O₂ and H from ½H₂, and has Kumagai and Oba's correction for a charge's images, as the mean over the cell's converged structures at that charge. The level is the Fermi level at which the lowest forms that were found at the two charges tie, wherever they lie in the cell. It's counted from that edge, so one in the gap is negative. D is the vacancy's, as the net flow of O that it carries, and not a tracer's. D at the edge is for the Fermi level at the conduction edge, if the ionised vacancy freely becomes the cell's lowest neutral one, which is assumed not to move. That one's hops would raise it, and a lower neutral form would lower it. It leaves out the charge +1, and the change in vibrations between those two. In, Ga and Zn count as bonded to O within 2.65, 2.35 and 2.5 Å, and to H within 2.45, 2.2 and 2.25. A bond to O is broken or made if it passes that by 0.15 Å on both sides.", "film's_making": "The film is modelled by 7 cubic, periodic and stoichiometric cells of 161 atoms, with no surface and no hydrogen of their own. A learned potential cooled each from a melt, at 10 K/ps from 1,900 to 700 K, at no pressure. 1 more of this film's cells was dropped for beginning to crystallise. r²SCAN relaxed the cells to zero pressure, though a cube keeps a shear stress of about 1 GPa, and aged them: it put a vacancy (neutral, and +2) or a proton at each O, or a hydride beside each metal atom, relaxed, undid that and relaxed again, and kept any form that was over 0.04 eV lower with no O–O or metal–metal bond. A wider search can still find lower ones. A sputtered or ALD film isn't made so, and its structure may differ.", "known_errors": "An ionised vacancy's change fills much of so small a cell, so one cell's figures are rough. In six cells of different compositions, r²SCAN's search went on with more starts at every O, about 65% more hops and a longer anneal at 1,000 K. That found a lower way across in three, by 0.10 to 0.32 eV, and moved the barrier by 0.13 eV (root mean square; 9%) and D at 300 °C by 0.9 of a decade. In 12 cells the lowest site and the two weightiest saddles were converged again in a cell eight times as large, in r²SCAN at the lower cutoff and with no new search. The heights of 19 saddles moved by 0.27 eV (root mean square; 19% of the mean barrier), and by up to 0.8, while 5 didn't converge. None of those cells was of lowered density. A minimum that is nearer to several relaxed films than to the first takes the greatest of their gains, which may be too much. At the search's own sites every method takes r²SCAN's gain, which the lowest has in about a third of the cells. Some of a site's depth in a hybrid may be a gain of the film's that r²SCAN lacks. The remaining tests were of single hops in such films. At the full cutoff and with opposite finite differences, 12 hops' r²SCAN prefactors moved by 0.08 of a decade (root mean square; 20%), but the harmonic approximation itself wasn't tested. At the same structures, 31 r²SCAN barriers differed in VASP by 0.05 eV (root mean square; 6%). Against the RPA at the same structures, 36 barriers of defects with H were on average 12% lower in r²SCAN, and 7 to 8% in HSE06 and DD-PBE0, while HISS's scattered by 12%. For 24 of bare vacancies, the root mean square difference was 5% in HSE06 and DD-PBE0, 10% in r²SCAN and 14% in HISS.", "lab_check": "We found no measured barrier or rate that is known to be this defect's, so these values are unchecked. Models of films' anneals and transistors' drift that were built on like calculations have missed their tests against measurements.", "cell": {"name": "cell 5", "atoms": "In28 Ga14 Zn28 O91", "side_Å": 12.76, "film's_density_g/cm³": 6.03, "defects_per_cm³": "5e+20"}, "search": "650 relaxations and 675 tried hops gave 489 minima and 315 saddles that were kept. Of those, 7 sites and 7 tops were converged at 540 eV and kept, which in r²SCAN at 300 °C have 98% of the defect's time and 59% of the resistance. The main ones are given.", "lowest_sites": [{"site": "O 120 (In2GaZn)", "film's_change": {"furthest_move": "Zn by 1.53 Å", "move_over_0.5_Å": "2 Zn, 4 O and 2 In", "bonds_broken": "2 In–O and 2 Zn–O", "bonds_made": "4 In–O, 1 Ga–O and 3 Zn–O"}, "over_the_lowest_eV": {"r²SCAN": 0.0, "HSE06": 0.0, "DD-PBE0": 0.0, "HISS": 0.2, "HSE06, relaxed": 0.0}, "share_of_the_defect's_time_in_r²SCAN": {"100 °C": "46%", "400 °C": "12%"}, "notes": ["Here or in a minimum beside it the film itself has relaxed for good, for which 0.07 eV, from the search, was added to every method's energy."]}, {"site": "O 120 (In2GaZn)", "film's_change": {"furthest_move": "Zn by 1.50 Å", "move_over_0.5_Å": "3 Zn, 5 O and 1 In", "bonds_broken": "3 Zn–O", "bonds_made": "1 In–O, 2 Ga–O and 4 Zn–O"}, "over_the_lowest_eV": {"r²SCAN": 0.13, "HSE06": 0.13, "DD-PBE0": 0.15, "HISS": 0.42, "HSE06, relaxed": 0.1}, "share_of_the_defect's_time_in_r²SCAN": {"100 °C": "10%", "400 °C": "14%"}, "notes": ["Here or in a minimum beside it the film itself has relaxed for good, for which 0.07 eV, from the search, was added to every method's energy."]}, {"site": "O 120 (In2GaZn)", "film's_change": {"furthest_move": "Zn by 1.52 Å", "move_over_0.5_Å": "2 Zn, 4 O and 1 In", "bonds_broken": "2 Zn–O", "bonds_made": "1 In–O, 2 Ga–O and 3 Zn–O"}, "over_the_lowest_eV": {"r²SCAN": 0.15, "HSE06": 0.21, "DD-PBE0": 0.23, "HISS": 0.57, "HSE06, relaxed": 0.1}, "share_of_the_defect's_time_in_r²SCAN": {"100 °C": "18%", "400 °C": "27%"}, "notes": ["Converging it again in HSE06 moved an atom by 0.5 Å, to the same structure as another site, so the two count once in relaxed HSE06.", "Here or in a minimum beside it the film itself has relaxed for good, for which 0.07 eV, from the search, was added to every method's energy."]}, {"site": "O 120 (In2GaZn)", "film's_change": {"furthest_move": "Zn by 1.52 Å", "move_over_0.5_Å": "6 Zn, 2 In, 5 O and 1 Ga", "bonds_broken": "3 In–O, 1 Ga–O and 6 Zn–O", "bonds_made": "4 In–O, 1 Ga–O and 7 Zn–O"}, "over_the_lowest_eV": {"r²SCAN": 0.2, "HSE06": 0.05, "DD-PBE0": 0.03, "HISS": 0.0, "HSE06, relaxed": 0.03}, "share_of_the_defect's_time_in_r²SCAN": {"100 °C": "0%", "400 °C": "0%"}, "notes": ["Here or in a minimum beside it the film itself has relaxed for good, for which 0.07 eV, from the search, was added to every method's energy."]}], "lowest_way_across_in_r²SCAN": {"steps": 18, "sites": "O 101 (InZn3), O 158 (InZn2), O 110 (GaZn3), O 104 (InGaZn), O 110 (GaZn3), O 120 (In2GaZn), O 75 (InGaZn2), O 84 (In2Zn2), O 75 (InGaZn2), O 117 (InGaZn2), O 101 (InZn3)"}, "limiting_steps": [{"step": "the film rearranges about the defect", "top": "a saddle", "sites": ["InZn3"], "O_moves_Å": 1.8, "film's_change": {"furthest_move": "O by 1.80 Å", "move_over_0.5_Å": "1 O and 1 Zn", "bonds_broken": "1 In–O and 2 Zn–O", "bonds_made": "1 In–O and 1 Zn–O"}, "moving_O's_metals": "Zn at 1.90 Å (4 O), Zn at 2.01 Å (5 O), In at 2.04 Å (5 O)", "atoms_within_3.5_Å_of_the_moving_O_xyz": "O 0.00 0.00 0.00; Zn 0.16 -1.89 -0.15; Zn 1.89 0.27 0.65; In -0.89 1.80 0.38; O 2.11 -1.57 -0.30; O 1.06 2.40 0.73; O -2.41 1.01 -1.06; In -2.01 -0.78 -1.97; O -0.88 -2.53 -1.76; O -1.16 -2.82 1.13; O -2.24 1.40 1.96; O 3.12 0.96 -0.85", "imaginary_wavenumber_cm⁻¹": 61, "over_the_lowest_site_eV": {"r²SCAN": 1.47, "HSE06": 1.25, "DD-PBE0": 1.22, "HISS": 1.15, "HSE06, relaxed": 1.25}, "prefactor_from_r²SCAN's_lowest_site_THz": {"100 °C": 0.18, "200 °C": 0.28, "300 °C": 0.35, "400 °C": 0.41}, "share_of_the_network's_resistance_in_r²SCAN": {"100 °C": "65%", "400 °C": "18%"}}, {"step": "O moves into the vacancy", "top": "a saddle", "sites": ["InZn2", "InZn3"], "O_moves_Å": 2.19, "film's_change": {"furthest_move": "O by 2.19 Å", "move_over_0.5_Å": "1 O, 1 In and 1 Zn", "bonds_broken": "1 In–O and 2 Zn–O", "bonds_made": "3 In–O and 2 Zn–O"}, "moving_O's_metals": "Zn at 1.86 Å (4 O), In at 2.00 Å (5 O)", "atoms_within_3.5_Å_of_the_moving_O_xyz": "O 0.00 0.00 0.00; Zn 0.11 -1.85 -0.21; In -1.61 0.91 -0.77; O -0.34 2.66 -0.17; O 2.10 -1.87 0.02; In 1.57 2.30 -0.79; O 2.40 1.20 1.26; Zn -0.91 2.33 1.80; O -0.37 -2.29 -2.16; O -2.66 1.58 0.87; Zn 1.82 0.15 2.73; O -3.10 -0.81 -1.08; O -1.55 -3.04 0.05", "imaginary_wavenumber_cm⁻¹": 87, "over_the_lowest_site_eV": {"r²SCAN": 1.49, "HSE06": 1.46, "DD-PBE0": 1.46, "HISS": 1.68, "HSE06, relaxed": 1.46}, "prefactor_from_r²SCAN's_lowest_site_THz": {"100 °C": 2.3, "200 °C": 2.6, "300 °C": 2.7, "400 °C": 2.8}, "share_of_the_network's_resistance_in_r²SCAN": {"100 °C": "13%", "400 °C": "22%"}}, {"step": "the film rearranges about the defect", "top": "a saddle", "sites": ["InZn3"], "O_moves_Å": 2.13, "film's_change": {"furthest_move": "O by 2.13 Å", "move_over_0.5_Å": "3 O, 3 Zn and 1 Ga", "bonds_broken": "1 In–O, 1 Ga–O and 3 Zn–O", "bonds_made": "4 Zn–O"}, "moving_O's_metals": "Zn at 1.88 Å (4 O), Zn at 1.96 Å (5 O), In at 2.02 Å (5 O)", "atoms_within_3.5_Å_of_the_moving_O_xyz": "O 0.00 0.00 0.00; Zn 0.07 -1.83 -0.44; Zn 1.89 0.28 0.46; In -0.82 1.84 0.12; O 2.05 -1.52 -0.54; O 1.08 2.49 0.50; O -2.42 0.99 -1.18; O -1.92 1.43 1.87; O -1.28 -2.82 0.84; In -2.22 -0.77 -2.23; O -1.02 -2.48 -1.99; O 3.07 1.00 -1.04; O 2.71 0.05 2.22", "imaginary_wavenumber_cm⁻¹": 78, "over_the_lowest_site_eV": {"r²SCAN": 1.61, "HSE06": 1.47, "DD-PBE0": 1.46, "HISS": 1.53, "HSE06, relaxed": 1.42}, "prefactor_from_r²SCAN's_lowest_site_THz": {"100 °C": 0.74, "200 °C": 0.97, "300 °C": 1.1, "400 °C": 1.2}, "share_of_the_network's_resistance_in_r²SCAN": {"100 °C": "4%", "400 °C": "5%"}}, {"step": "O moves into the vacancy", "top": "a saddle", "sites": ["InGaZn2", "InZn3"], "O_moves_Å": 1.75, "film's_change": {"furthest_move": "O by 1.75 Å", "move_over_0.5_Å": "1 O and 1 Zn", "bonds_broken": "3 Zn–O", "bonds_made": "1 In–O and 1 Zn–O"}, "moving_O's_metals": "Zn at 2.09 Å (4 O), In at 2.14 Å (5 O), Zn at 2.44 Å (4 O), In at 2.53 Å (6 O)", "atoms_within_3.5_Å_of_the_moving_O_xyz": "O 0.00 0.00 0.00; Zn -0.01 0.41 -2.05; In -0.95 1.15 1.53; Zn -0.32 -2.16 1.08; In 2.24 -1.07 -0.49; O 1.46 -1.85 1.56; Zn 1.85 2.10 0.68; O -2.78 0.38 0.67; O 2.02 0.33 -2.10; O -1.64 -0.91 -2.26; O 0.84 1.65 2.40; In -2.71 -1.30 -0.51; Zn 1.87 -0.11 2.44; O 2.93 0.44 0.86; O 1.30 -2.63 -1.51; O -1.46 -2.99 -0.22", "imaginary_wavenumber_cm⁻¹": 86, "over_the_lowest_site_eV": {"r²SCAN": 1.52, "HSE06": 1.5, "DD-PBE0": 1.51, "HISS": 1.72, "HSE06, relaxed": 1.5}, "prefactor_from_r²SCAN's_lowest_site_THz": {"100 °C": 98.0, "200 °C": 110.0, "300 °C": 110.0, "400 °C": 120.0}, "share_of_the_network's_resistance_in_r²SCAN": {"100 °C": "1%", "400 °C": "1%"}, "sets_the_barrier_in": ["r²SCAN", "HSE06", "DD-PBE0", "HSE06, relaxed"]}, {"step": "O moves into the vacancy", "top": "a saddle", "sites": ["In2GaZn", "InGaZn2"], "O_moves_Å": 3.16, "film's_change": {"furthest_move": "O by 3.16 Å", "move_over_0.5_Å": "6 O, 4 Zn, 1 Ga and 2 In", "bonds_broken": "3 In–O, 2 Ga–O and 6 Zn–O", "bonds_made": "6 In–O, 3 Ga–O and 7 Zn–O"}, "moving_O's_metals": "Ga at 1.97 Å (5 O), In at 2.11 Å (5 O), Zn at 2.25 Å (4 O), In at 2.45 Å (7 O)", "atoms_within_3.5_Å_of_the_moving_O_xyz": "O 0.00 0.00 0.00; Ga 1.43 -1.09 -0.80; In -1.18 -1.63 0.65; Zn 1.15 1.87 -0.51; In -1.17 1.62 1.43; O -0.71 2.41 -0.56; O 2.55 0.46 -0.33; O 0.13 -2.51 -0.81; O -2.63 0.24 0.50; Zn -2.08 1.18 -1.33; O 1.66 -1.21 1.88; Zn 2.53 0.51 1.70; O 1.65 -1.11 -2.74; O 0.66 2.79 1.88; O -0.88 -1.86 2.76", "imaginary_wavenumber_cm⁻¹": 47, "over_the_lowest_site_eV": {"r²SCAN": 1.39, "HSE06": 1.44, "DD-PBE0": 1.46, "HISS": 1.76, "HSE06, relaxed": 1.44}, "prefactor_from_r²SCAN's_lowest_site_THz": {"100 °C": 150.0, "200 °C": 140.0, "300 °C": 140.0, "400 °C": 140.0}, "share_of_the_network's_resistance_in_r²SCAN": {"100 °C": "0%", "400 °C": "0%"}, "sets_the_barrier_in": ["HISS"]}], "long-range_barrier_eV": {"r²SCAN": 1.52, "HSE06": 1.5, "DD-PBE0": 1.51, "HISS": 1.76, "HSE06, relaxed": 1.5}, "its_range_across_methods": {"eV": 0.26, "percent_of_their_mean": 17}, "that_barrier_plus_the_lowest_site's_formation_energy_eV": {"r²SCAN": 2.9, "HSE06": 3.2, "DD-PBE0": 3.96, "HISS": 4.38, "HSE06, relaxed": 3.26}, "plainly_relaxed_vacancies_over_the_lowest_site_in_r²SCAN_eV": {"least": 0.13, "median": 1.81}, "level_(+2/0)_between_the_lowest_forms,_from_the_conduction_edge_eV": {"r²SCAN": 0.61, "HSE06": 0.34, "DD-PBE0": -0.03, "HISS": 0.05, "HSE06, relaxed": 0.3}, "diffusivity": {"100 °C": {"log10_of_D_in_cm²/s": {"r²SCAN": -23.2, "HSE06": -21.8, "DD-PBE0": -21.9, "HISS": -24.1, "HSE06, relaxed": -21.9}, "range_in_decades": 2.3, "log10_of_D_at_the_edge": {"r²SCAN": -23.2, "HSE06": -21.8, "DD-PBE0": -22.5, "HISS": -24.1, "HSE06, relaxed": -21.9}}, "200 °C": {"log10_of_D_in_cm²/s": {"r²SCAN": -18.9, "HSE06": -17.8, "DD-PBE0": -17.8, "HISS": -19.4, "HSE06, relaxed": -17.9}, "range_in_decades": 1.5, "log10_of_D_at_the_edge": {"r²SCAN": -18.9, "HSE06": -17.8, "DD-PBE0": -18.2, "HISS": -19.4, "HSE06, relaxed": -17.9}}, "300 °C": {"log10_of_D_in_cm²/s": {"r²SCAN": -16.2, "HSE06": -15.3, "DD-PBE0": -15.3, "HISS": -16.2, "HSE06, relaxed": -15.3}, "range_in_decades": 1.0, "log10_of_D_at_the_edge": {"r²SCAN": -16.2, "HSE06": -15.3, "HSE06, relaxed": -15.3}}, "400 °C": {"log10_of_D_in_cm²/s": {"r²SCAN": -14.2, "HSE06": -13.5, "DD-PBE0": -13.5, "HISS": -14.0, "HSE06, relaxed": -13.4}, "range_in_decades": 0.8, "log10_of_D_at_the_edge": {"r²SCAN": -14.2, "HSE06": -13.5, "DD-PBE0": -13.6, "HISS": -14.1, "HSE06, relaxed": -13.4}}}, "Arrhenius_fit_of_D": {"activation_energy_eV": {"r²SCAN": 1.49, "HSE06": 1.38, "DD-PBE0": 1.4, "HISS": 1.68, "HSE06, relaxed": 1.41}, "log10_of_D0_in_cm²/s": {"r²SCAN": -3.1, "HSE06": -3.1, "DD-PBE0": -2.9, "HISS": -1.5, "HSE06, relaxed": -2.9}}, "notes": ["The defect was undone at 63 minima of charge +2, and gains of up to 0.35 eV were added back at 50 of all 489. Without that, r²SCAN's barrier in the search would be 1.62 eV and not 1.51."], "run_times": ["rough r²SCAN relaxations of a search, in our DFT code, 238 runs (161 atoms): 66 to 1,941 s each on 4 vCPUs (AMD EPYC, Intel Xeon).", "rough r²SCAN searches for saddles, from guesses or nudged elastic bands, with their descents, in our DFT code, 345 runs (160 atoms): 107 to 4,521 s each on 4 vCPUs (AMD EPYC, Intel Xeon).", "rough r²SCAN nudged elastic bands with twice the images, and their saddles and descents, in our DFT code (160 atoms): 1,147 s on 8 vCPUs (Intel Xeon).", "r²SCAN relaxation and single point, in our DFT code, 7 runs (160 atoms): 208 to 503 s each on 8 vCPUs (AMD EPYC, Intel Xeon).", "single points in HSE06, DD-PBE0, HISS, with the search for lower states, in our DFT code, 14 runs (160 atoms): 40 to 58 s each on one H100.", "HSE06 relaxation and single point, in our DFT code, 7 runs (160 atoms): 22 to 29 s each on one H100.", "the whole cell's rough r²SCAN force constants, by finite differences, in our DFT code, 14 runs (160 atoms): 124 to 172 s each on one H100.", "r²SCAN saddle search and single point, in our DFT code, 7 runs (160 atoms): 188 to 775 s each on 8 vCPUs (AMD EPYC, Intel Xeon).", "HSE06 saddle search and single point, in our DFT code, 7 runs (160 atoms): 29 to 69 s each on one H100.", "the molecule O₂ in each method, in our DFT code (2 atoms): 48 s on one H200."]}